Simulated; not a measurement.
{"formula": "Rb2Pd3P2", "space_group": "C2", "property": "orbital make-up of the electronic states", "method": {"name": "r²SCAN+rVV10, with Löwdin's projections of the states", "program": "our DFT code", "known_error": "In our tests on 61 crystals, our DFT code and VASP agreed within 0.05 eV on a centre and 1 point on a share nine times in ten, but another choice of orbitals often changes a share by 10 to 60% of itself, and typically moves a centre by 0.1 eV, or by 0.3 for an early metal's d and 0.7 for a metal's p."}, "notes": ["Our DFT code projects the states on free atoms' orbitals, made orthogonal by Löwdin's method, and our own script averages over energy, so counts and shares are approximate.", "A shell's centre is the mean energy of the middle 80% of its filled states, over all its element's atoms, and its marks are the means around their 10% and 90% points. Its count includes its share of the bonds, so a formally empty shell has one too.", "Energies are from the Fermi level, and states are counted down to −12 eV, or −17 for Rb 4p and P 3p. A shell may have gaps between its marks, so its centre is a mean and needn't be a level. Weight in a distant band can pull a mark far out, and the centre too.", "Densities of states are of both spins, and are converged to about 5%, except beside narrow peaks and in dips. Those at the Fermi level are averaged over about 0.1 eV, so beside a steep edge they take in its tail.", "The empty d shell of Rb isn't projected on, though those of Ca, Sr and Ba are. So the other atoms' figures take in part of that weight, and can read up to about a fifth higher than they would beside one of those three.", "The rest of the states lies in shells that aren't named, such as most elements' outer s, or in no orbital, as between the atoms. Most metals' empty p shells aren't projected on, so their neighbours' counts and shares take in part of that weight.", "These states are calculated without spin–orbit coupling, which would split Rb 4p."], "structure": {"cell": {"a": 12.307, "b": 4.396, "c": 6.622, "beta": 100.75}, "sites": [["Rb", "4c", 0.1171, 0, 0.3646], ["Pd", "2a", 0, 0.5488, 0], ["Pd", "4c", 0.1921, 0.8516, 0.9164], ["P", "4c", 0.1345, 0.3489, 0.8476]], "relaxed_in": "r²SCAN+rVV10", "starting_structure": "a guess, made by putting other elements into another crystal's structure, and relaxing or resizing it with learned potentials"}, "values": {"filled_shells": {"Rb 4p": {"electrons_per_atom": 6.0, "centre_eV": -12.23, "lower_mark_eV": -12.5, "upper_mark_eV": -11.9}, "Pd 4d": {"electrons_per_atom": 9.3, "centre_eV": -3.28, "lower_mark_eV": -5.4, "upper_mark_eV": -1.8}, "P 3p": {"electrons_per_atom": 3.8, "centre_eV": -3.42, "lower_mark_eV": -5.9, "upper_mark_eV": -0.7}}, "states_at_the_fermi_level_per_eV_per_atom": 0.42, "mean_states_per_eV_per_atom_in_ranges_from_the_fermi_level": {"−1.5 to 0 eV": 0.41, "−0.3 to 0 eV": 0.32, "0 to 0.3 eV": 0.36, "0 to 1.5 eV": 0.31}, "shares_at_the_fermi_level_percent": {"P 3p": 52, "Pd 4d": 33, "the rest": 15}, "states_at_the_fermi_level_per_eV_per_atom_of_its_element": {"Pd 4d": 0.32, "P 3p": 0.76}}, "ground_state": {"method": "r²SCAN+rVV10", "program": "our DFT code", "energy_above_hull_meV_per_atom": 0, "magnetic_order": "none"}, "notes_on_the_results": {"notes": ["Within 1.5 eV of the Fermi level the density of states, per eV and atom and averaged over about 0.1 eV, is highest (0.67) at the lower end of that range. Within 1.5 eV of the Fermi level it is lowest (0.13) at +0.55 eV.", "The remaining notes are on the crystal's structure and ground state.", "The crystal's relaxation began in space group P1 with 7 atoms in the primitive cell, and ended within 0.03 Å of the higher symmetry of space group C2."]}, "run_times": {"this_property": ["Our DFT code, r²SCAN+rVV10 single point with density of states (7 atoms, 324 k-points, 1,760-point k-mesh for the density of states): 2.8 min on 16 vCPUs (Intel Xeon)."]}}